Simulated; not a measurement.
{"formula": "Y4Ni4Al", "space_group": "C2/m", "property": "plasma frequency and Fermi velocity", "method": {"name": "r²SCAN", "program": "The DFT code and BoltzTraP2 26.3.1", "known_error": "In our tests on 28 metals, its plasma frequencies missed the measured ones by 13% in the median and were mostly too high, most of all in the magnets Fe and FeSn, at 1.7 and 2.6 times the measured."}, "notes": ["BoltzTraP2 interpolated the bands from 853 irreducible k-points. The sums over the Fermi surface are at 300 K, without spin–orbit coupling. The plasma frequency is Drude's, unscreened. All electrons are taken to have one mean free path λ, which isn't calculated. Correlations that make electrons heavier are left out."], "structure": {"cell": {"a": 10.009, "b": 4.017, "c": 9.158, "beta": 108.67}, "sites": [["Y", "4i", 0.1072, 0, 0.3825], ["Y", "4i", 0.2393, 0, 0.8388], ["Ni", "4i", 0.4028, 0, 0.378], ["Ni", "4i", 0.464, 0, 0.1346], ["Al", "2a", 0, 0, 0]], "relaxed_in": "r²SCAN", "starting_structure": "a guess, made by putting other elements into a known structure and scaling its cell"}, "values": {"plasma_frequency_eV": 3.23, "rms_fermi_velocity_1e5_m_per_s": 3.14, "resistivity_times_mean_free_path_1e-16_ohm_m2": 16.1, "lowest_plasma_frequency_eV": 2.44, "highest_plasma_frequency_eV": 4.21, "resistivity_times_mean_free_path_along_best_axis_1e-16_ohm_m2": 10.4, "resistivity_times_mean_free_path_along_worst_axis_1e-16_ohm_m2": 25.6}, "ground_state": {"method": "r²SCAN", "program": "dft", "energy_above_hull_meV_per_atom": 11, "magnetic_order": "none"}, "notes_on_the_results": {"notes": ["The plasma frequency is 4.21 eV along b, 2.75 at 8° from the normal to the ab plane and 2.44 at 8° from a, with a root mean square of 3.23. On their own k-mesh, these sums have 0.78 states per eV and atom at the Fermi level.", "The resistivity times λ is 10.4 × 10⁻¹⁶ Ω m² along b, 19.7 at 7° from the normal to the ab plane and 25.6 at 7° from a, with a harmonic mean of 16.1."]}, "run_times": {"this_property": ["r²SCAN single point with band energies, 5 runs (9 atoms, 288 k-points): from 14 s (bands at 134 k-points) to 32 s (bands at 320 k-points) on 16 vCPUs (Intel Xeon), summing to 1.8 min.", "BoltzTraP2, band interpolation and Boltzmann transport, 3 runs (9 atoms, 8 bands): from 3 s (134 irreducible k-points) to 5 s (853 irreducible k-points) on 4 vCPUs (AMD EPYC), summing to 12 s.", "Together these used 29 vCPU-minutes."]}}